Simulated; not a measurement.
{"subject": "Segregation of Nb to the Σ5 (210)[001] symmetric tilt boundary of Ir (fcc)", "series": ["Guests at the Σ5 (210)[001] symmetric tilt boundary of Ir (fcc), in which the guest changes", "Nb at the grain boundaries of Ir (fcc), in which the boundary changes", "Nb at the Σ5 (210)[001] symmetric tilt boundary of fcc metals, in which the host changes"], "method": "Plane-wave PAW r²SCAN, at a cutoff of 570 eV, with no spin–orbit coupling, zero-point energy or entropy. The periodic cell has 150 sites and one guest for every 0.83 nm² of the boundary, 8.6 Å from its images. Its size is fixed, and its second boundary, whose atoms are held, is 13.3 Å away. The learned potential PET-MAD proposed forms at the boundary from 24 starts. r²SCAN relaxed 7 of those forms, mostly the likeliest to be lowest. The perfect crystal, in a cell of 108 sites, was searched likewise. The starts had the guest both on sites and in holes, and an atom that it replaces goes to the perfect crystal. The boundary has more symmetry than the whole cell, so some of the forms that were relaxed may be near copies. Only the lowest of any that match is listed. A guest beside a vacancy wasn't tried, and a large one may lie lower there. Relaxations ran to 0.015 eV/Å, looser than the program's default, on 5 k-points with a Gaussian smearing of 0.25 eV. Each energy is a single point on 25 k-points, at a smearing of 0.15 eV, with a search for lower electronic states, extrapolated to no smearing. In those the program solves a few k-points and interpolates to the rest, which isn't its default, and the search's trials take a coarser mesh. The other cells' meshes are about as dense. The other methods are such single points on r²SCAN's lowest structures, scaled to their own volume of Ir: PBEsol (330 eV, lengths × 0.9959) and RPBE (330 eV, lengths × 1.011). Neighbours are an element's atoms up to 1.25 times as far as its nearest. A segregation energy is a form's energy less that of the guest's lowest form in the perfect crystal, so a negative one means that the boundary binds it. Whether the guest would dissolve or precipitate isn't tested.", "known_errors": "In our tests on 14 cases in metals, twice the area moved the lowest segregation energy by 0.04 eV on average (6% of the mean size, and at most 0.20 eV), and the change in the work of separation by 0.05 eV on average (5% of the mean size, and at most 0.39 eV). Harder searches on other potentials found a form over 0.05 eV lower, in the bulk or at the boundary, in none of 40 random cases, and on the faces in 1 of 40.", "lab_check": "This sort missed its lab check, of segregation energies in metals. Differences between guests' enthalpies in one metal were off by 0.43 eV, or 139% of their measured size. The median of three of our higher-energy boundaries stood for a polycrystal. Ours is the lowest site's energy at 0 K, while a measurement is made hot, and averages over many sites.", "clean_boundary": {"method": "r²SCAN", "crystal": "fcc", "sigma": 5, "disorientation_deg": 36.87, "energy_J_m2": 1.634, "excess_volume_A": 0.4, "work_of_separation_J_m2": 5.07, "roomiest_hole_radius_A": 2.25, "roomiest_hole_radius_in_the_bulk_A": 1.92, "repeat_in_coincidence_cells": 1, "found_by": "A search of 5,099 trials on interatomic potentials, ranked by the learned PET-MAD, varied the grains' slide, the boundary's number of atoms and its repeat, at the crystal's composition. r²SCAN relaxed the lowest candidates, and this is the lowest of those that ended soundly, or the simplest that ties with it."}, "in_the_perfect_crystal": [{"form": "in place of Ir", "r²SCAN": {"site_without_the_guest": {"neighbours": "12 Ir at a mean 2.72 Å", "Voronoi_volume_A3": 14.2}, "guest_to_neighbours_A": {"Ir": [2.72, 2.72, 2.72, 2.72, 2.72, 2.72, 2.72, 2.72, 2.72, 2.72, 2.72, 2.72]}, "guest_Voronoi_volume_A3": 14.2, "largest_move_of_the_host_A": 0.03, "guest_Bader_charge_e": 1.64}}], "at_the_boundary": [{"form": "in place of Ir, on the plane (the roomiest site)", "r²SCAN": {"site_without_the_guest": {"neighbours": "12 Ir at a mean 2.85 Å", "Voronoi_volume_A3": 16.9}, "guest_to_neighbours_A": {"Ir": [2.8, 2.8, 2.8, 2.81, 2.83, 2.84, 2.88, 2.88, 2.88, 2.89, 2.89, 2.89]}, "guest_Voronoi_volume_A3": 17.0, "largest_move_of_the_host_A": 0.04, "guest_Bader_charge_e": 1.62, "segregation_energy_eV": -0.2}}, {"form": "in place of Ir, 2.8 Å from the plane", "r²SCAN": {"site_without_the_guest": {"neighbours": "12 Ir at a mean 2.73 Å", "Voronoi_volume_A3": 14.3}, "guest_to_neighbours_A": {"Ir": [2.62, 2.62, 2.7, 2.7, 2.73, 2.74, 2.77, 2.77, 2.78, 2.78, 2.82, 2.88]}, "guest_Voronoi_volume_A3": 14.5, "largest_move_of_the_host_A": 0.06, "guest_Bader_charge_e": 1.64, "segregation_energy_eV": -0.18}}, {"form": "in place of Ir, 1.8 Å from the plane", "r²SCAN": {"site_without_the_guest": {"neighbours": "11 Ir at a mean 2.74 Å", "Voronoi_volume_A3": 15.5}, "guest_to_neighbours_A": {"Ir": [2.65, 2.69, 2.69, 2.75, 2.75, 2.77, 2.77, 2.78, 2.86, 2.86, 2.86]}, "guest_Voronoi_volume_A3": 16.0, "largest_move_of_the_host_A": 0.08, "guest_Bader_charge_e": 1.64, "segregation_energy_eV": -0.12}}, {"form": "in place of Ir, 3.6 Å from the plane (the tightest site)", "r²SCAN": {"site_without_the_guest": {"neighbours": "12 Ir at a mean 2.72 Å", "Voronoi_volume_A3": 14.2}, "guest_to_neighbours_A": {"Ir": [2.64, 2.7, 2.7, 2.7, 2.72, 2.72, 2.73, 2.74, 2.74, 2.75, 2.76, 2.76]}, "guest_Voronoi_volume_A3": 14.2, "largest_move_of_the_host_A": 0.07, "guest_Bader_charge_e": 1.63, "segregation_energy_eV": 0.14}}], "lowest_form": {"segregation_energy_eV": {"r²SCAN": -0.2, "PBEsol": -0.27, "RPBE": -0.19}, "agreement": "The methods agree on the sign. In r²SCAN, PBEsol and RPBE the boundary binds the guest. They span 0.08 eV, or 30% of the largest."}, "cohesion": {"method": "The cell is parted at the weakest cut that was found for the clean boundary (others may be as weak) by 13 Å of vacuum, with a dipole correction, and relaxed. The change in the work of separation is the guest's energy on the faces less that in its lowest form at the boundary (Rice and Wang's measure), so a positive one strengthens it and a negative one embrittles it. This is ideal brittle parting, with no plasticity, and it matters only as far as the guest gathers there. r²SCAN relaxed 5 of the potential's forms on the faces. Some places that would also draw an added Ir atom out of the perfect crystal aren't counted for an added guest.", "lab_check": "This sort passed its lab check, of the sign of a guest's effect on cohesion in metals. Most of those measurements are loose, and the size of the change is unchecked.", "doubts": ["Some of these results are doubtful; see the notes after them."], "with_the_guest_in_its_lowest_form_on_or_just_under_either_face": {"form": "in place of Ir, 2.3 Å beneath the outermost plane of a face", "r²SCAN": {"site_without_the_guest": {"neighbours": "12 Ir at a mean 2.71 Å", "Voronoi_volume_A3": 14.0}, "guest_to_neighbours_A": {"Ir": [2.53, 2.68, 2.68, 2.68, 2.74, 2.74, 2.75, 2.75, 2.75, 2.76, 2.76, 2.8]}, "guest_Voronoi_volume_A3": 14.2, "largest_move_of_the_host_A": 0.06, "guest_Bader_charge_e": 1.67, "change_in_work_function_eV": 0.01, "segregation_energy_eV": -0.3}, "change_in_work_of_separation_eV_per_guest": {"r²SCAN": -0.1, "PBEsol": -0.02, "RPBE": -0.09}, "at_this_coverage": {"r²SCAN": {"J_m2": -0.02, "percent_of_the_clean_work": -0.4}}, "agreement": "In r²SCAN and RPBE it lowers the work of separation of the boundary. In PBEsol the value is within 0.05 eV of zero. They span 0.08 eV, or 80% of the largest."}, "with_the_guest_left_where_that_cut_finds_it": {"form": "in place of Ir, in the outermost plane of a face", "r²SCAN": {"site_without_the_guest": {"neighbours": "6 Ir at a mean 2.63 Å"}, "guest_to_neighbours_A": {"Ir": [2.58, 2.59, 2.59, 2.66, 2.66, 2.8]}, "largest_move_of_the_host_A": 0.07, "guest_Bader_charge_e": 1.43, "change_in_work_function_eV": -0.41, "segregation_energy_eV": 0.0}, "change_in_work_of_separation_eV_per_guest": {"r²SCAN": 0.2, "PBEsol": 0.23, "RPBE": 0.35}, "at_this_coverage": {"r²SCAN": {"J_m2": 0.04, "percent_of_the_clean_work": 0.8}}, "agreement": "The methods agree on the sign. In r²SCAN, PBEsol and RPBE it raises the work of this parting, which isn't the easiest. They span 0.15 eV, or 43% of the largest."}, "notes_on_the_results": {"doubts": ["So its faces are metastable, and the value of a guest that disturbs them is unsure by up to about 0.5 eV."]}}, "structure": {"about": "The lowest form at the boundary, relaxed in r²SCAN, in Å, from the guest outwards. The boundary is normal to z.", "cell": [[9.612, 4.299, 0.0], [0.0, 8.598, 0.0], [0.0, 0.0, 26.601]], "atoms": "Nb 0.00 0.00 0.00; Ir 1.91 -0.81 -1.88; Ir -1.91 -0.81 -1.88; Ir -1.91 -0.82 1.88; Ir 1.92 -0.82 1.88; Ir 0.00 -2.56 -1.21; Ir 0.00 -2.57 1.21; Ir -1.94 1.74 1.21; Ir 1.94 1.74 1.21; Ir 0.00 0.90 2.74; Ir 1.94 1.76 -1.21; Ir -1.94 1.76 -1.21; Ir 0.00 0.92 -2.74; Ir -3.83 0.00 0.00; Ir 3.83 0.00 0.00; Ir 0.00 3.46 1.88; Ir 0.00 3.47 -1.88; Ir 0.00 -1.63 -3.68; Ir 0.00 -1.64 3.67; Ir 1.92 4.29 0.00; Ir -1.92 -4.30 0.00; Ir -3.85 -2.55 -1.21; Ir 3.85 -2.55 -1.21; Ir -3.84 -2.56 1.20; Ir 3.85 -2.56 1.20; Ir 1.92 -3.38 -2.78; Ir -1.92 -3.38 -2.78; Ir -1.92 -3.39 2.78; Ir 1.92 -3.39 2.78; Ir -3.84 0.90 2.78; Ir 3.84 0.90 2.78; Ir -3.84 0.92 -2.79; Ir 3.84 0.92 -2.79; Ir -1.92 0.05 4.49; Ir 1.92 0.05 4.49; Ir 1.92 0.07 -4.49; Ir -1.92 0.07 -4.49; Ir -1.92 2.65 3.68; Ir 1.92 2.65 3.68; Ir -1.92 2.66 -3.68; Ir 1.92 2.66 -3.68; Ir 3.87 3.50 1.89; Ir 3.87 3.52 -1.89; Ir 3.86 -1.64 -3.70; Ir -3.86 -1.64 -3.70; Ir -3.86 -1.66 3.69; Ir 3.86 -1.66 3.69; Ir 0.00 1.78 5.38; Ir 0.00 1.80 -5.38; Ir 0.00 -4.23 -4.48; Ir 0.00 -4.25 4.48; Ir -1.92 -2.51 -5.36; Ir 1.92 -2.51 -5.36; Ir -1.92 -2.53 5.36; Ir 1.92 -2.53 5.36; Ir 0.00 -0.81 6.26; Ir 0.00 -0.79 -6.26; Ir -3.87 -5.08 -1.89; Ir -3.87 -5.09 1.89; Ir -3.84 1.77 5.36; Ir 3.84 1.77 5.36; Ir -3.84 1.79 -5.36; Ir 3.84 1.79 -5.36; Ir -3.84 -4.23 -4.50; Ir -3.84 -4.25 4.49; Ir 3.84 4.35 4.49; Ir 3.84 4.37 -4.50; Ir -1.92 0.90 7.04; Ir 1.93 0.90 7.04; Ir -1.93 0.92 -7.05; Ir 1.93 0.92 -7.05; Ir -3.84 -0.81 6.26; Ir -3.84 -0.79 -6.27; Ir 3.84 -0.81 6.27; Ir 3.84 -0.79 -6.27; Ir 1.92 3.49 6.27; Ir 1.92 3.51 -6.27; Ir 0.00 -3.38 -7.04; Ir 0.00 -3.40 7.04; Ir -1.92 -5.09 -6.27; Ir -1.92 -5.11 6.27; Ir 1.92 -1.66 -7.95; Ir -1.92 -1.66 -7.95; Ir 1.92 -1.69 7.94; Ir -1.92 -1.69 7.95; Ir 0.00 2.61 7.95; Ir 0.00 2.63 -7.95; Ir -3.85 -3.38 -7.05; Ir -3.84 -3.40 7.05; Ir 0.00 0.04 8.82; Ir 0.00 0.06 -8.82; Ir 3.85 2.61 7.95; Ir 3.85 2.63 -7.95; Ir 3.85 5.20 7.05; Ir 3.85 5.22 -7.05; Ir -3.84 0.04 8.82; Ir 3.85 0.04 8.82; Ir -3.85 0.06 -8.82; Ir 3.85 0.06 -8.82; Ir 0.00 -2.54 -9.63; Ir 0.00 -2.56 9.63; Ir -1.92 1.74 9.63; Ir 1.92 1.74 9.63; Ir -1.92 -4.24 -8.82; Ir -1.92 1.76 -9.63; Ir 1.92 1.76 -9.63; Ir -1.92 -4.26 8.82; Ir 1.92 4.34 8.82; Ir 1.92 4.36 -8.82; Ir -3.84 -5.96 -7.95; Ir -3.84 -5.98 7.95; Ir -3.84 -2.54 -9.63; Ir 3.85 -2.54 -9.63; Ir -3.84 -2.56 9.63; Ir 3.85 -2.56 9.63; Ir -1.92 -0.82 10.52; Ir 1.92 -0.82 10.52; Ir -1.92 -0.80 -10.53; Ir 1.92 -0.80 -10.53; Ir 0.00 3.48 10.52; Ir 0.00 3.50 -10.52; Ir 0.00 0.90 11.43; Ir 0.00 0.92 -11.43; Ir 3.85 3.48 10.52; Ir 3.85 3.50 -10.53; Ir -1.92 -3.38 -11.43; Ir 1.92 -3.38 -11.43; Ir -1.92 -3.40 11.43; Ir 1.92 -3.40 11.43; Ir -3.84 0.90 11.43; Ir 3.85 0.90 11.43; Ir -3.84 0.92 -11.43; Ir 3.85 0.92 -11.43; Ir 0.00 -1.62 -12.10; Ir 0.00 -1.65 12.10; Ir -3.84 -5.10 -10.53; Ir -3.84 -5.12 10.52; Ir -1.92 2.65 12.10; Ir 1.92 2.65 12.10; Ir -1.92 2.68 -12.10; Ir 1.92 2.68 -12.10; Ir -3.84 -1.62 -12.10; Ir 3.85 -1.62 -12.10; Ir -3.84 -1.65 12.10; Ir 3.85 -1.65 12.10; Ir -1.92 0.11 -13.29; Ir 1.92 0.11 -13.29; Ir 0.00 -4.19 -13.29; Ir -3.84 -4.19 -13.29; Ir 3.85 4.41 -13.29"}, "run_times": ["relaxations with the learned potential PET-MAD, which propose the guest's sites, 3 runs (108 to 150 atoms): 129 to 327 s each on 16 vCPUs (AMD EPYC).", "r²SCAN relaxation, 4 runs (108 to 109 atoms): 135 to 744 s each on 8 vCPUs (AMD EPYC, Intel Xeon).", "r²SCAN single point, with a search for lower electronic states, in the DFT code, 9 runs (108 to 150 atoms): 302 to 5,096 s each on 16 vCPUs (AMD EPYC, Intel Xeon).", "PBEsol stresses of the perfect crystal, for its lattice, in the DFT code (1 atoms): 5 s on 16 vCPUs (AMD EPYC).", "PBEsol single point, with a search for lower electronic states, in the DFT code, 2 runs (108 atoms): 139 to 460 s each on 8 vCPUs (AMD EPYC, Intel Xeon).", "RPBE stresses of the perfect crystal, for its lattice, in the DFT code (1 atoms): 5 s on 16 vCPUs (AMD EPYC).", "RPBE single point, with a search for lower electronic states, in the DFT code, 2 runs (108 atoms): 145 to 365 s each on 8 vCPUs (AMD EPYC, Intel Xeon).", "r²SCAN relaxation (150 atoms): 18 s on one H200.", "r²SCAN relaxation, 12 runs (150 atoms): 199 to 546 s each on 16 vCPUs (AMD EPYC, Intel Xeon).", "PBEsol single point, with a search for lower electronic states, in the DFT code, 3 runs (150 atoms): 29 to 39 s each on one H100.", "PBEsol single point, with a search for lower electronic states, in the DFT code, 2 runs (150 atoms): 548 to 561 s each on 16 vCPUs (AMD EPYC).", "RPBE single point, with a search for lower electronic states, in the DFT code, 3 runs (150 atoms): 27 to 38 s each on one H100.", "RPBE single point, with a search for lower electronic states, in the DFT code, 2 runs (150 atoms): 440 to 690 s each on 16 vCPUs (AMD EPYC).", "r²SCAN relaxation, 4 runs (150 atoms): 20 to 29 s each on one H100.", "r²SCAN single point, with a search for lower electronic states, in the DFT code, 3 runs (150 atoms): 130 to 133 s each on one H100."]}